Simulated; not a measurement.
{"material": "Fddd TiSi₂(111) on Cmcm MgTi₂O₅(001)", "family": "metals on semiconductors and insulators", "design": {"substrate": "MgTi2O5", "film": "TiSi2", "fit": 1}, "method": "One abrupt interface between two stoichiometric slabs in vacuum, at 0 K, with the film strained to the substrate. Indices are on the axes of each space group's standard setting. Each crystal was relaxed beforehand in r²SCAN+rVV10 in VASP. The learned potential PET-MAD ranked its faces and endings, and with D3 chose the arrangement, and but for magnetic metals and some other magnets set the film's thinning and inner displacements and each slab's far face, which DFT holds as they are. r²SCAN+rVV10 in our DFT code (PAW, 480 eV, dipole correction) relaxed up to 6 Å on each side of the interface, and the same atoms of each slab alone, for up to three pairs of endings. The values are those of the pair with the highest work of separation less the cost of its two cuts, which is the potential's less what the bare slabs gain in DFT. Band edges are those of the unstrained bulk crystals in HSE06, plus any spin–orbit shift from r²SCAN in VASP, lined up by the atoms' potentials in each slab's middle, and followed to the interface along any field there.", "check_against_measurements": {"summary": "The barriers were compared with published measurements on 249 pairs, whatever face was measured and with a pair's two barriers related by its measured gap, and were 0.45 eV off for electrons and 0.53 for holes (root mean square), with the largest misses on wide gaps. Their differences between two substrates under one metal beat predicting none, though for electrons only narrowly without the gaps of over 5 eV, but those between two metals on one substrate didn't: they were 0.44 eV off against 0.38, though 70% of those measured at 0.2 eV or more had the right sign. The works were compared with those of 62 pairs, mostly from liquid drops on ceramics or glass and then raised by 28% (the median by which the solid metals' calculated surface energies exceed their liquids' measured surface tensions), and were 0.76 J/m² too high on average, most of all on nitrides, SiC and diamond, and their differences were worse than predicting none (1.04 against 0.54 J/m²). The dipole is unchecked. Where two metals' barriers were calculated to differ by 0.65 eV or more, the measured difference was typically a third of that, so a ranking of metals is the calculation's, and may not hold in real contacts. The 25 electron barriers that were calculated at 0.6 eV or less, with 1.5 eV or more for holes, were 0.5 eV too low on average. About a fifth of the library was added after this comparison: most of its magnets, ordered alloys and semimetals, every crystal of over 24 atoms, and those with Pr, Nd or a noble gas. Eleven electron barriers with those metals, seven of them Cr's, were then 0.77 eV off, or 0.43 without Cr on BN, which was 2.2 eV too low. Three more were stopped unfinished.", "properties": {"electron barrier": {"bar": "missed, with an error in a change of substrate of 0.63 eV, against a bar of 0.40 and 1.31 for predicting no change", "least_change_taken_as_resolved": "0.65 eV"}, "hole barrier": {"bar": "missed, with an error in a change of substrate of 0.80 eV, against a bar of 0.40 and 1.71 for predicting no change", "least_change_taken_as_resolved": "0.8 eV"}}, "failed": {"a barrier's change between two metals on one substrate": "an error of 0.44 eV, against a bar of 0.40 and 0.38 for predicting no change", "work of separation": "an error in a change of 1.04 J/m², against a bar of 0.45 and 0.54 for predicting no change"}}, "known_limit": "Against measurements of liquid metals on crystals with a gap, this method's works of separation did worse than predicting no change. They are those of ideal, clean faces, and can be many times the measured ones, above all on diamond, SiC and nitrides. Our DFT code often warns that a k-mesh, which is shifted off Γ, lacks the crystal's symmetry. For 107 bulk crystals with that warning, the HSE06 gaps were within 0.1 eV of VASP's. Its effect on the slabs is untested.", "warnings": ["Nothing tests how far the two crystals would react in time, or whether this interface could be grown. Other faces, endings or oxygen contents can give very different values."], "caution": "Some of these results are doubtful; see the notes after them.", "substrate": {"formula": "MgTi2O5", "space_group": "Cmcm", "lattice_lengths_A": [3.732, 9.705, 9.969], "face": "(001)", "cells_in_the_ending": 1, "outer_planes_before_relaxing": "O, TiO at 0.5 Å, TiO at 1.8 Å, O at 2.3 Å", "on_the_relaxed_bare_face": "each element's outermost atom lies at a depth of 0.0 Å for O, 0.7 Å for Ti and 3.6 Å for Mg", "hse06_gap_eV": 4.45, "r2scan_rvv10_gap_without_spin_orbit_coupling_eV": 3.23, "spin_orbit_coupling_included": false, "bare_ionisation_energy_eV": 8.08, "bare_electron_affinity_eV": 3.63}, "film": {"formula": "TiSi2", "space_group": "Fddd", "lattice_lengths_A": [4.777, 8.226, 8.508], "face": "(111)", "cells_in_the_ending": 1, "outer_planes_before_relaxing": "Si, Si at 0.9 Å, Ti at 1.3 Å, Ti at 2.2 Å (the cut goes through a plane of Si₂, and leaves it partly filled, with Si)", "on_the_relaxed_bare_face": "each element's outermost atom lies at a depth of 0.0 Å for Si and 1.0 Å for Ti", "note": "The lattice lengths are the unstrained crystal's, and the bare levels the strained film's.", "bare_work_function_eV": 4.62}, "fit": "4 cells of TiSi₂(111) on 5 of MgTi₂O₅(001), with [2-1-1] along [310], in 90.5 Å² and 256 atoms; the film is strained by +3.8% and −3.1% in the plane and −0.2% along its normal", "values": {"electron_barrier_eV": 0.5, "hole_barrier_eV": 3.95, "work_of_separation_J_per_m2": 0.98, "shortest_distance_across_A": 1.68, "interface_dipole_eV": 0.5}, "standard_errors": {"electron_barrier_eV": 0.2, "hole_barrier_eV": 0.2, "interface_dipole_eV": 0.2}, "definitions": {"electron_barrier_eV": "The substrate's conduction edge less the Fermi level.", "hole_barrier_eV": "The Fermi level less the substrate's valence edge.", "work_of_separation_J_per_m2": "The energy to part the interface into two relaxed slabs, with the film still strained.", "shortest_distance_across_A": "The shortest distance between an atom of the substrate and one of the film.", "interface_dipole_eV": "How far joining raises the film's levels against the substrate's, from where a common vacuum level puts them.", "standard_errors": "Rough allowances for tied endings, a field in a slab, charge in r²SCAN's bands or a semimetal's gap on the k-mesh. They aren't statistical, and leave out the method's own error."}, "search": ["the learned potential PET-MAD, with D3's dispersion, relaxed 32 placings of 2 pairs of endings, and has a work of separation of 1.37 J/m² for this one", "MgTi₂O₅ ends, before relaxing and in one cell of its face, in O, TiO at 0.5 Å, TiO at 1.8 Å, O at 2.3 Å", "TiSi₂ ends, before relaxing and in one cell of its face, in Si, Si at 0.9 Å, Ti at 1.3 Å, Ti at 2.2 Å (the cut goes through a plane of Si₂, and leaves it partly filled, with Si)"], "other_endings": ["in the same DFT with MgTi₂O₅ ending in MgO, O at 1.4 Å, TiO at 1.8 Å, which ranks 0.04 J/m² behind: electron barrier 0.55 eV, hole barrier 3.90 eV, dipole +2.28 eV and work of separation 0.95 J/m², with a bare ionisation energy of 6.24 eV for MgTi₂O₅ and Si–O nearest across (its joined cell's furthest atom, of Si, moved 1.50 Å; less sure, for charge in r²SCAN's own bands, a rearranged joined cell and a rearranged bare slab)"], "bonding": "shortest distance across 1.68 Å (Si–O, the film's atom first); contacts within 1.17 times their covalent radii and 0.7 Å of both atoms' shortest: Si–O 6.6 per nm² at 1.68–1.77 Å, Ti–O 5.5 per nm² at 2.02–2.30 Å, Si–Ti 4.4 per nm² at 2.64–3.01 Å", "structure": {"cell_A": [[5.597, 4.853, 0.0], [-7.463, 9.705, 0.0], [0.0, 0.0, 48.0]], "symbols": "Mg O O Ti O O Ti O Mg O O Ti O O Ti O Mg O O Ti O O Ti O Mg O O Ti O O Ti O Mg O O Ti O O Ti O Mg O O Ti O O Ti O Mg O O Ti O O Ti O Mg O O Ti O O Ti O Mg O O Ti O O Ti O Mg O O Ti O O Ti O Mg O O Ti O O Ti O Mg O O Ti O O Ti O Mg O O Ti O O Ti O Mg O O Ti O O Ti O Mg O O Ti O O Ti O Mg O O Ti O O Ti O Mg O O Ti O O Ti O Mg O O Ti O O Ti O Mg O O Ti O O Ti O Mg O O Ti O O Ti O Si Si Ti Ti Si Si Si Si Ti Ti Si Si Si Si Ti Ti Si Si Si Si Ti Ti Si Si Si Si Ti Ti Si Si Si Si Ti Ti Si Si Si Si Ti Ti Si Si Si Si Ti Ti Si Si Si Si Ti Ti Si Si Si Si Ti Ti Si Si Si Si Ti Ti Si Si Si Si Ti Ti Si Si Si Si Ti Ti Si Si Si Si Ti Ti Si Si Si Si Ti Ti Si Si Si Si Ti Ti Si Si", "substrate_atoms": 160, "positions_from_the_learned_potential_A": [[-0.0, 11.73, 7.32], [-1.86, 12.33, 7.19], [-0.0, 10.14, 8.41], [-1.87, 13.24, 8.89], [-5.6, 7.93, 9.04], [-1.87, 11.48, 10.22], [0.0, 10.97, 10.29], [-1.87, 14.1, 10.73], [-1.87, 12.65, 12.09], [0.0, 11.82, 12.09], [-1.87, 14.1, 13.45], [0.0, 11.0, 13.92], [-1.87, 11.51, 13.96], [-5.6, 7.9, 15.21], [-1.87, 13.26, 15.25], [-0.0, 10.16, 15.72], [-0.0, 11.61, 17.08], [-1.87, 12.44, 17.08], [-0.0, 10.16, 18.44], [-1.87, 13.26, 18.9], [-5.6, 7.9, 18.94], [-1.87, 11.51, 20.19], [0.0, 11.0, 20.23], [-1.87, 14.1, 20.7], [-1.89, 12.7, 22.12], [-0.04, 11.84, 22.07], [-1.88, 13.99, 23.67], [-0.02, 10.96, 23.76], [-1.91, 11.32, 23.93], [-5.61, 7.56, 25.08], [-1.9, 12.83, 25.53], [0.51, 9.85, 26.06], [1.87, 6.88, 7.32], [0.0, 7.48, 7.19], [1.86, 5.29, 8.41], [-0.0, 8.39, 8.89], [1.86, 7.93, 9.04], [-0.0, 6.63, 10.22], [1.87, 6.12, 10.29], [0.0, 9.25, 10.73], [0.0, 7.8, 12.09], [1.87, 6.97, 12.09], [-0.0, 9.25, 13.45], [1.87, 6.15, 13.92], [-0.0, 6.66, 13.96], [1.87, 7.9, 15.21], [-0.0, 8.41, 15.25], [1.87, 5.31, 15.72], [1.87, 6.76, 17.08], [-0.0, 7.59, 17.08], [1.87, 5.31, 18.44], [-0.0, 8.41, 18.9], [1.87, 7.9, 18.94], [-0.0, 6.66, 20.19], [1.87, 6.15, 20.23], [-0.0, 9.25, 20.7], [0.05, 7.85, 22.09], [1.9, 6.98, 22.1], [-0.06, 9.17, 23.61], [1.92, 6.14, 23.86], [0.06, 6.57, 23.92], [1.93, 7.77, 25.08], [0.04, 8.14, 25.34], [1.97, 5.18, 25.83], [-1.87, 6.88, 7.32], [-3.73, 7.48, 7.19], [-1.87, 5.29, 8.41], [-3.73, 8.39, 8.89], [-1.87, 7.93, 9.04], [-3.73, 6.63, 10.22], [-1.86, 6.12, 10.29], [-3.73, 9.25, 10.73], [-3.73, 7.8, 12.09], [-1.87, 6.97, 12.09], [-3.73, 9.25, 13.45], [-1.87, 6.15, 13.92], [-3.73, 6.66, 13.96], [-1.87, 7.9, 15.21], [-3.73, 8.41, 15.25], [-1.87, 5.31, 15.72], [-1.87, 6.76, 17.08], [-3.73, 7.59, 17.08], [-1.87, 5.31, 18.44], [-3.73, 8.41, 18.9], [-1.87, 7.9, 18.94], [-3.73, 6.66, 20.19], [-1.87, 6.15, 20.23], [-3.73, 9.25, 20.7], [-3.74, 7.82, 22.06], [-1.83, 7.0, 22.07], [-3.75, 9.13, 23.56], [-1.84, 6.21, 23.77], [-3.74, 6.52, 23.77], [-1.87, 7.61, 25.12], [-3.8, 8.03, 25.29], [-0.59, 4.8, 26.11], [-3.73, 11.73, 7.32], [1.87, 2.63, 7.19], [-3.73, 10.14, 8.41], [1.86, 3.54, 8.89], [-3.73, 12.78, 9.04], [1.87, 1.78, 10.22], [-3.73, 10.97, 10.29], [1.87, 4.4, 10.73], [1.87, 2.95, 12.09], [-3.73, 11.82, 12.09], [1.87, 4.4, 13.45], [-3.73, 11.0, 13.92], [1.87, 1.81, 13.96], [-3.73, 12.75, 15.21], [1.87, 3.56, 15.25], [-3.73, 10.16, 15.72], [-3.73, 11.61, 17.08], [1.87, 2.74, 17.08], [-3.73, 10.16, 18.44], [1.87, 3.56, 18.9], [-3.73, 12.75, 18.94], [1.87, 1.81, 20.19], [-3.73, 11.0, 20.23], [1.87, 4.4, 20.7], [1.85, 2.98, 22.06], [-3.73, 11.82, 22.08], [1.78, 4.33, 23.55], [-3.75, 10.91, 23.75], [1.82, 1.68, 23.82], [-3.82, 12.38, 25.09], [1.93, 3.23, 25.19], [-3.92, 9.81, 26.06], [-0.0, 2.02, 7.32], [-1.86, 2.63, 7.19], [-0.0, 0.44, 8.41], [-1.87, 3.54, 8.89], [-0.0, 3.07, 9.04], [3.73, 6.63, 10.22], [0.0, 1.26, 10.29], [-1.87, 4.4, 10.73], [-1.87, 2.95, 12.09], [0.0, 2.12, 12.09], [-1.87, 4.4, 13.45], [0.0, 1.29, 13.92], [3.73, 6.66, 13.96], [-0.0, 3.04, 15.21], [-1.87, 3.56, 15.25], [-0.0, 0.46, 15.72], [-0.0, 1.91, 17.08], [-1.87, 2.74, 17.08], [-0.0, 0.46, 18.44], [-1.87, 3.56, 18.9], [-0.0, 3.04, 18.94], [3.73, 6.66, 20.19], [0.0, 1.29, 20.23], [-1.87, 4.4, 20.7], [-1.87, 3.03, 22.13], [-0.03, 2.12, 22.06], [-1.79, 4.39, 23.7], [-0.03, 1.18, 23.71], [3.78, 6.62, 23.94], [0.06, 2.26, 25.46], [-1.77, 3.35, 25.37], [4.62, 4.78, 26.22], [-2.87, 6.94, 40.81], [0.46, 8.84, 40.2], [4.1, 6.48, 39.88], [-2.75, 4.53, 39.07], [1.72, 7.07, 38.46], [0.46, 9.97, 37.71], [-1.48, 2.84, 37.49], [-2.74, 5.65, 36.49], [1.72, 8.26, 36.18], [4.19, 6.33, 35.28], [-1.59, 4.04, 34.95], [1.8, 6.93, 34.01], [1.72, 9.5, 33.77], [-1.43, 2.68, 32.83], [-1.61, 5.25, 32.5], [1.78, 8.17, 31.58], [-3.99, 5.89, 31.26], [-1.6, 3.91, 30.32], [3.06, 6.43, 30.09], [1.77, 9.37, 29.16], [0.66, 7.06, 28.77], [-1.58, 5.06, 27.92], [3.01, 7.65, 27.84], [-3.69, 5.78, 26.68], [1.8, 6.94, 40.81], [-0.47, 3.99, 40.2], [-4.3, 11.34, 39.88], [1.92, 4.53, 39.07], [0.79, 2.22, 38.46], [-0.47, 5.12, 37.71], [3.19, 2.84, 37.49], [1.93, 5.65, 36.49], [0.78, 3.41, 36.18], [-4.21, 11.18, 35.28], [3.08, 4.04, 34.95], [0.87, 2.08, 34.01], [0.78, 4.65, 33.77], [-4.23, 12.39, 32.83], [3.06, 5.25, 32.5], [0.84, 3.33, 31.58], [0.66, 5.89, 31.23], [3.1, 3.93, 30.32], [-5.3, 11.32, 30.12], [0.81, 4.54, 29.1], [-0.25, 2.23, 28.95], [3.23, 5.12, 27.69], [2.07, 2.87, 27.84], [0.64, 5.79, 26.65], [0.86, 2.09, 40.81], [4.19, 3.99, 40.2], [0.36, 11.34, 39.88], [-6.48, 9.38, 39.07], [-2.01, 11.92, 38.46], [4.19, 5.12, 37.71], [-5.21, 7.69, 37.49], [-6.47, 10.51, 36.49], [-2.01, 13.11, 36.18], [0.46, 11.18, 35.28], [-5.32, 8.9, 34.95], [-1.93, 11.78, 34.01], [-2.02, 14.35, 33.77], [-5.16, 7.54, 32.83], [-5.34, 10.1, 32.5], [-1.94, 13.04, 31.6], [-0.27, 1.04, 31.29], [-5.26, 8.78, 30.32], [-0.64, 11.33, 30.12], [-1.95, 14.28, 29.2], [-3.05, 11.99, 28.9], [-5.15, 10.04, 27.83], [-0.72, 12.66, 27.88], [0.17, 1.05, 26.75], [-1.94, 11.79, 40.81], [-4.2, 8.84, 40.2], [-0.57, 6.48, 39.88], [-1.81, 9.38, 39.07], [-2.94, 7.07, 38.46], [-4.2, 9.97, 37.71], [-0.54, 7.69, 37.49], [-1.81, 10.51, 36.49], [-2.95, 8.26, 36.18], [-0.48, 6.33, 35.28], [-0.66, 8.9, 34.95], [-2.86, 6.93, 34.01], [-2.95, 9.5, 33.77], [-0.49, 7.54, 32.83], [-0.67, 10.1, 32.5], [-2.87, 8.18, 31.58], [-3.05, 10.76, 31.28], [-0.63, 8.76, 30.29], [-1.6, 6.45, 30.12], [-2.87, 9.43, 29.17], [-3.98, 7.11, 28.81], [-0.48, 10.0, 27.87], [-1.65, 7.73, 27.87], [-2.67, 10.63, 26.88]], "relaxed_positions_A": [[-0.0, 11.73, 7.32], [-1.86, 12.33, 7.19], [-0.0, 10.14, 8.41], [-1.87, 13.24, 8.89], [-5.6, 7.93, 9.04], [-1.87, 11.48, 10.22], [0.0, 10.97, 10.29], [-1.87, 14.1, 10.73], [-1.87, 12.65, 12.09], [0.0, 11.82, 12.09], [-1.87, 14.1, 13.45], [0.0, 11.0, 13.92], [-1.87, 11.51, 13.96], [-5.6, 7.9, 15.21], [-1.87, 13.26, 15.25], [0.0, 10.16, 15.72], [0.0, 11.61, 17.08], [-1.87, 12.44, 17.08], [0.0, 10.16, 18.44], [-1.87, 13.26, 18.9], [-5.6, 7.9, 18.94], [-1.87, 11.51, 20.19], [0.0, 11.0, 20.23], [-1.87, 14.1, 20.7], [-1.9, 12.69, 22.11], [-0.04, 11.84, 22.05], [-1.89, 13.99, 23.64], [-0.03, 10.98, 23.75], [-1.91, 11.34, 23.88], [-5.6, 7.58, 25.07], [-1.89, 12.87, 25.51], [0.53, 9.83, 26.12], [1.87, 6.88, 7.32], [0.0, 7.48, 7.19], [1.86, 5.29, 8.41], [-0.0, 8.39, 8.89], [1.86, 7.93, 9.04], [-0.0, 6.63, 10.22], [1.87, 6.12, 10.29], [0.0, 9.25, 10.73], [0.0, 7.8, 12.09], [1.87, 6.97, 12.09], [0.0, 9.25, 13.45], [1.87, 6.15, 13.92], [0.0, 6.66, 13.96], [1.87, 7.9, 15.21], [0.0, 8.41, 15.25], [1.87, 5.31, 15.72], [1.87, 6.76, 17.08], [0.0, 7.59, 17.08], [1.87, 5.31, 18.44], [0.0, 8.41, 18.9], [1.87, 7.9, 18.94], [0.0, 6.66, 20.19], [1.87, 6.15, 20.23], [0.0, 9.25, 20.7], [0.04, 7.85, 22.12], [1.89, 6.98, 22.09], [-0.06, 9.19, 23.63], [1.9, 6.15, 23.87], [0.04, 6.59, 23.91], [1.93, 7.82, 25.07], [0.01, 8.15, 25.38], [1.97, 5.2, 25.83], [-1.87, 6.88, 7.32], [-3.73, 7.48, 7.19], [-1.87, 5.29, 8.41], [-3.73, 8.39, 8.89], [-1.87, 7.93, 9.04], [-3.73, 6.63, 10.22], [-1.86, 6.12, 10.29], [-3.73, 9.25, 10.73], [-3.73, 7.8, 12.09], [-1.87, 6.97, 12.09], [-3.73, 9.25, 13.45], [-1.87, 6.15, 13.92], [-3.73, 6.66, 13.96], [-1.87, 7.9, 15.21], [-3.73, 8.41, 15.25], [-1.87, 5.31, 15.72], [-1.87, 6.76, 17.08], [-3.73, 7.59, 17.08], [-1.87, 5.31, 18.44], [-3.73, 8.41, 18.9], [-1.87, 7.9, 18.94], [-3.73, 6.66, 20.19], [-1.87, 6.15, 20.23], [-3.73, 9.25, 20.7], [-3.74, 7.82, 22.06], [-1.83, 7.0, 22.06], [-3.75, 9.15, 23.56], [-1.85, 6.21, 23.79], [-3.74, 6.51, 23.75], [-1.87, 7.65, 25.13], [-3.79, 8.06, 25.27], [-0.58, 4.83, 26.15], [-3.73, 11.73, 7.32], [1.87, 2.63, 7.19], [-3.73, 10.14, 8.41], [1.86, 3.54, 8.89], [-3.73, 12.78, 9.04], [1.87, 1.78, 10.22], [-3.73, 10.97, 10.29], [1.87, 4.4, 10.73], [1.87, 2.95, 12.09], [-3.73, 11.82, 12.09], [1.87, 4.4, 13.45], [-3.73, 11.0, 13.92], [1.87, 1.81, 13.96], [-3.73, 12.75, 15.21], [1.87, 3.56, 15.25], [-3.73, 10.16, 15.72], [-3.73, 11.61, 17.08], [1.87, 2.74, 17.08], [-3.73, 10.16, 18.44], [1.87, 3.56, 18.9], [-3.73, 12.75, 18.94], [1.87, 1.81, 20.19], [-3.73, 11.0, 20.23], [1.87, 4.4, 20.7], [1.84, 2.97, 22.07], [-3.75, 11.81, 22.07], [1.74, 4.34, 23.53], [-3.76, 10.93, 23.77], [1.81, 1.68, 23.83], [-3.83, 12.46, 25.06], [1.91, 3.26, 25.18], [-3.86, 9.84, 26.06], [-0.0, 2.02, 7.32], [-1.86, 2.63, 7.19], [-0.0, 0.44, 8.41], [-1.87, 3.54, 8.89], [-0.0, 3.07, 9.04], [3.73, 6.63, 10.22], [0.0, 1.26, 10.29], [-1.87, 4.4, 10.73], [-1.87, 2.95, 12.09], [0.0, 2.12, 12.09], [-1.87, 4.4, 13.45], [0.0, 1.29, 13.92], [3.73, 6.66, 13.96], [0.0, 3.04, 15.21], [-1.87, 3.56, 15.25], [0.0, 0.46, 15.72], [0.0, 1.91, 17.08], [-1.87, 2.74, 17.08], [0.0, 0.46, 18.44], [-1.87, 3.56, 18.9], [0.0, 3.04, 18.94], [3.73, 6.66, 20.19], [0.0, 1.29, 20.23], [-1.87, 4.4, 20.7], [-1.87, 3.02, 22.13], [-0.03, 2.11, 22.05], [-1.73, 4.39, 23.67], [-0.03, 1.18, 23.73], [3.76, 6.62, 23.92], [0.04, 2.29, 25.46], [-1.83, 3.41, 25.35], [4.64, 4.83, 26.21], [-2.85, 6.85, 40.89], [0.48, 8.76, 40.28], [4.12, 6.4, 39.96], [-2.72, 4.44, 39.15], [1.75, 6.98, 38.54], [0.48, 9.88, 37.79], [-1.45, 2.75, 37.57], [-2.71, 5.57, 36.57], [1.74, 8.17, 36.26], [4.21, 6.25, 35.36], [-1.56, 3.96, 35.03], [1.82, 6.84, 34.09], [1.74, 9.41, 33.85], [-1.4, 2.6, 32.91], [-1.58, 5.16, 32.58], [1.8, 8.1, 31.63], [-3.96, 5.8, 31.35], [-1.54, 3.84, 30.41], [3.06, 6.4, 30.12], [1.78, 9.35, 29.21], [0.69, 7.03, 28.84], [-1.53, 5.07, 27.91], [3.0, 7.7, 27.86], [-3.66, 5.81, 26.65], [1.82, 6.85, 40.89], [-0.45, 3.91, 40.28], [-4.28, 11.25, 39.96], [1.94, 4.44, 39.15], [0.81, 2.13, 38.54], [-0.45, 5.03, 37.79], [3.21, 2.75, 37.57], [1.95, 5.57, 36.57], [0.81, 3.32, 36.26], [-4.18, 11.1, 35.36], [3.1, 3.96, 35.03], [0.89, 1.99, 34.09], [0.81, 4.56, 33.85], [-4.2, 12.3, 32.91], [3.08, 5.16, 32.58], [0.87, 3.25, 31.62], [0.69, 5.81, 31.32], [3.15, 3.86, 30.4], [-5.31, 11.27, 30.16], [0.85, 4.51, 29.14], [-0.22, 2.21, 29.0], [3.31, 5.16, 27.71], [2.09, 2.86, 27.81], [0.66, 5.85, 26.66], [0.89, 2.0, 40.89], [4.21, 3.91, 40.28], [0.39, 11.25, 39.96], [-6.46, 9.3, 39.15], [-1.99, 11.84, 38.54], [4.21, 5.03, 37.79], [-5.19, 7.6, 37.57], [-6.45, 10.42, 36.57], [-1.99, 13.02, 36.26], [0.48, 11.1, 35.36], [-5.3, 8.81, 35.03], [-1.91, 11.7, 34.09], [-1.99, 14.26, 33.85], [-5.14, 7.45, 32.91], [-5.31, 10.01, 32.58], [-1.91, 12.96, 31.64], [-0.24, 0.96, 31.37], [-5.22, 8.71, 30.38], [-0.64, 11.28, 30.16], [-1.94, 14.24, 29.24], [-3.02, 11.97, 28.95], [-5.11, 10.04, 27.85], [-0.7, 12.63, 27.86], [0.19, 1.1, 26.76], [-1.91, 11.7, 40.89], [-4.18, 8.76, 40.28], [-0.55, 6.4, 39.96], [-1.79, 9.3, 39.15], [-2.92, 6.98, 38.54], [-4.18, 9.88, 37.79], [-0.52, 7.6, 37.57], [-1.78, 10.42, 36.57], [-2.92, 8.17, 36.26], [-0.45, 6.25, 35.36], [-0.63, 8.81, 35.03], [-2.84, 6.84, 34.09], [-2.92, 9.41, 33.85], [-0.47, 7.45, 32.91], [-0.65, 10.01, 32.58], [-2.85, 8.1, 31.63], [-3.01, 10.66, 31.35], [-0.58, 8.69, 30.36], [-1.58, 6.4, 30.15], [-2.87, 9.4, 29.18], [-3.94, 7.08, 28.85], [-0.45, 9.99, 27.89], [-1.61, 7.76, 27.89], [-2.63, 10.74, 26.85]], "largest_force_eV_per_A": 0.062}, "notes_on_the_results": {"warnings": ["The Fermi level has reached r²SCAN's own conduction band, whose carriers hold it back, so the barriers are less sure. The edges are read just behind the relaxed atoms.", "The joined cell has rearranged, moving an atom of O in MgTi₂O₅ by 1.5 Å, and another search could end elsewhere.", "The crystals have begun to react or mix, and the values include that. These atoms have lost at least half of their shortest bonds to their own crystal, and are bonded to the other: 4 O of MgTi₂O₅ (from Ti to Si).", "Alone, the slab of TiSi₂ has rearranged, moving an atom of Si by 1.3 Å. Its bare levels are that slab's, and the work is measured against it."]}, "run_times": ["structure search with the learned potential PET-MAD and D3 (256 atoms): 726 s on 16 vCPUs (AMD EPYC).", "r²SCAN+rVV10 potentials and edges of a bulk crystal in our DFT code (16 atoms): 15 s on 16 vCPUs (Intel Xeon).", "HSE06 band edges of a bulk crystal in our DFT code (16 atoms): 21 s on 16 vCPUs (Intel Xeon).", "r²SCAN+rVV10 relaxation of a slab in our DFT code, 5 runs (96 to 256 atoms): 72 to 826 s each on 16 vCPUs (Intel Xeon).", "r²SCAN+rVV10 single point of a slab in our DFT code, 2 runs (256 atoms): 580 to 724 s each on 60 vCPUs (Intel Xeon).", "r²SCAN+rVV10 single point of a slab in our DFT code, 3 runs (96 to 160 atoms): 102 to 327 s each on 16 vCPUs (Intel Xeon)."]}